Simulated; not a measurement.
{"formula": "Th3Pt4Al4", "space_group": "Immm", "property": "Bader charges", "method": {"name": "r²SCAN, with Bader's analysis of the density", "program": "our DFT code", "known_error": "In our tests on over 100 crystals, our DFT code's and VASP's mean charges of an element differed by 0.01 e in the median, and by about 0.3 e at most, in perchlorates, where our DFT code's match a calculation with all the electrons."}, "notes": ["Sites are numbered by element in the order of the structure's list, and are given only where an element's atoms differ by 0.05 e or more.", "A Bader charge is not an oxidation state: in a salt it's usually smaller, and in an alloy it also counts how the atoms share the space.", "Our own script averages the atoms' charges, and gives any maximum of the density on a bond between two like atoms of a non-metal or metalloid to those atoms.", "Electrons between the atoms, as in an electride, count as an atom's unless the density has a maximum there.", "The values leave out spin–orbit coupling."], "values": {"mean_charges_e": {"Th": 1.77, "Pt": -2.98, "Al": 1.65}, "charges_of_unlike_sites_e": {"Th1": 1.92, "Th2": 1.7, "Pt1": -2.34, "Pt2": -3.62}, "mean_basin_volumes_Å3": {"Th": 21.4, "Pt": 31.0, "Al": 8.1}}, "structure": {"cell": {"a": 4.206, "b": 7.276, "c": 14.424}, "sites": [["Th", "2a", 0, 0, 0], ["Th", "4j", 0.5, 0, 0.3804], ["Pt", "4h", 0, 0.2104, 0.5], ["Pt", "4i", 0, 0, 0.2194], ["Al", "8l", 0, 0.3074, 0.3221]], "relaxed_in": "r²SCAN", "starting_structure": "a guess, made by putting other elements into another crystal's structure, and relaxing or resizing it with learned potentials"}, "ground_state": {"method": "r²SCAN", "program": "our DFT code", "energy_above_hull_meV_per_atom": 0, "magnetic_order": "none"}, "run_times": {"this_property": ["Our DFT code, r²SCAN single point with Bader charges (11 atoms, 432 k-points): 25 s on 4 vCPUs (AMD EPYC)."]}}